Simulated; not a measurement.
{"reaction": "Ga(CH3)3 + Si2H6 → GaH(CH3)2 + CH3SiH2SiH3", "what": "Exchange of ligands in the gas: CH3 on Ga changes places with H on the Si of Si2H6.", "about": "One reaction of two uncharged molecules in the gas. The first is a precursor for atomic layer or chemical vapour deposition, a fragment of one or the product of its earlier exchanges, and the other a co-reactant, etchant, by-product or radical that it may meet. Such reactions run where doses overlap, and are only analogues of those on a surface. The reaction was listed by rule, so the same pair may react faster in another way, and its molecules may never have been made. Each is taken as a monomer, though some, such as BH3 and many of Al's, dimerise. Formulas show which atoms are joined, and no multiple bonds.", "method": {"program": "PySCF 2.15.1, in Gaussian basis sets with density fitting. Elements beyond Kr have scalar-relativistic core potentials, and lighter ones no relativity.", "search": "The learned potential OrbMol-v2 searched each molecule's shapes, conformers and spins. It sought the path from random guesses with the bonds half made, and by drawing the free molecules together, and followed each saddle down on both sides. Isomers of one complex are taken to interconvert freely.", "structures": "The lowest few forms of each molecule and the lowest path's saddles were relaxed in ωB97X-D3(BJ), in def2-TZVP with def2-SVP on C and H. So were that path's intermediates, and the reactants' complex and the deepest one where the potential binds them by over 34 kJ/mol, in one whole spin. That functional also gave the harmonic vibrations (by finite differences), the dipoles, the Mayer bond orders and the Hirshfeld charges, whose free atoms are spherical, spin-restricted Hartree–Fock ones.", "energies": "Single points on those structures in def2-TZVPD, with no counterpoise correction. ωB97M-V is the main method, and each molecule has the spin that is lowest in it. Open shells are unrestricted, and so is a singlet saddle, pair's complex or molecule with a partly filled d shell, where ωB97X-D3(BJ) finds that lower. Those states were tested for stability only in that functional, from which the others start. The d⁰ molecules of Cr, Ru and Os were tested too, unless a doubt says otherwise, but are taken as open shells only where all four functionals prefer that by 8 kJ/mol or more, since exact exchange favours it. Other singlet molecules are restricted and untested. r²SCAN has no exact exchange, and usually puts barriers too low. Spin–orbit coupling is left out, but for the levels of free O, OH and halogen atoms, which are from separate first-order PBE0 runs in our DFT code.", "CCSD(T)": "On restricted Hartree–Fock orbitals with a frozen core, in def2-TZVPP, plus MP2's change on going to def2-QZVPP. It isn't extrapolated to a complete basis. Transition metals' outer s and p shells, and the d shells of Ga to Br and In to I, are correlated in these valence bases with no counterpoise correction, which overbinds their saddles and complexes (by up to 26 kJ/mol, or 39%, in a few tests in MP2).", "thermal_terms": "Ideal gases at 1 bar, of rigid rotors with unscaled harmonic vibrations, each in one conformer. The entropy of modes under about 100 cm⁻¹ is damped by Grimme's formula. All the methods share these terms.", "rates": "Transition-state theory from the free reactants over each saddle, with Eckart's tunnelling. That is in series with their meeting, as hard spheres 5 Å across, and with the products' parting, by detailed balance with such a meeting (or for a single product, with its falling apart at kT/h). They're forward rates, in the limit of high pressure, with any complex in a steady state. An error of 10 kJ/mol changes one eightfold at 300 °C. The shared entropies' error can be tenfold too, and isn't in the spread."}, "known_errors": ["Against measurements on small molecules, ωB97M-V missed three of our five marks. Its reaction enthalpies are off by 7 kJ/mol on average (8%) in 27 cases with no transition metal, which passed, and by 20 (24%) in 14 with one, which missed. Its 16 rates of abstraction are off threefold on average, which passed. Its 12 other rates are off twentyfold, and their changes between like cases by 106%, which missed. The worst are its only two of transition metals: Ti(NMe2)4 with NH3 is ten million times too slow, for no known reason, and Fe(CO)4 with H2, which changes spin, 20,000 times too fast. Its 20 activation energies are off by 7 kJ/mol (42%), which missed. In that order CCSD(T), which lacks that Ti case, is off by 6%, 16%, elevenfold, eightfold and 21%. Four more cases have no calculated rate. Nearly all the rates are of silanes and germanes, and none is of Mo, W, Ru, Rh or Ir, nor of an exchange between centres, a silylation, an addition to an oxo or a transfer of O.", "In 47 random cases with a rate, most of them small, a separate search from other random starts gave one over ten times higher in 1 (2%), by 300,000 times, and over ten times lower in 2.", "DFT refines only the potential's lowest saddle for a stage, unless that fails. "], "molecules": {"Ga(CH3)3": {"spin": "singlet", "reacting_bonds": ["Ga–C 1.97 Å, order 1.03"], "charges_e": ["Ga +0.52"], "dipole_D": 0.0, "symmetry_number": 6}, "Si2H6": {"spin": "singlet", "reacting_bonds": ["Si–H 1.49 Å, order 0.95"], "charges_e": ["Si +0.20"], "dipole_D": 0.0, "symmetry_number": 6}, "GaH(CH3)2": {"spin": "singlet", "reacting_bonds": ["Ga–H 1.58 Å, order 0.94"], "charges_e": ["Ga +0.47"], "dipole_D": 0.68, "symmetry_number": 2}, "CH3SiH2SiH3": {"spin": "singlet", "reacting_bonds": ["Si–C 1.88 Å, order 1.11"], "charges_e": ["Si +0.23"], "dipole_D": 0.92, "symmetry_number": 1}}, "reaction_enthalpy_at_298_K_kJ_mol": {"ωB97M-V": -7.6, "PW6B95-D3(BJ)": -6.9, "PBE0-D3(BJ)": -8.2, "r²SCAN-D4": -7.4, "CCSD(T)": -2.0, "range": "6.2 kJ/mol, of values near zero", "signs": "too near zero to tell"}, "of_which_zero_point_kJ_mol": 1.3, "reaction_entropy_at_298_K_J_mol_K": 13.3, "ωB97M-V_reaction_free_energy_at_1_bar_kJ_mol": {"100 °C": -12.8, "200 °C": -14.4, "300 °C": -16.1, "400 °C": -17.8}, "paths": [{"whole_spin": "singlet", "tries": 128, "path": "The lowest found. A lower one may exist.", "stages": [{"saddle_between": "the reactants' complex and the products' complex, by descents on the potential, whose saddle is like this one", "imaginary_mode_cm-1": "369i", "enthalpy_over_the_free_reactants_at_298_K_kJ_mol": {"ωB97M-V": 110.2, "PW6B95-D3(BJ)": 103.0, "PBE0-D3(BJ)": 96.4, "r²SCAN-D4": 96.2, "CCSD(T)": 109.5, "range": "14.0 kJ/mol, 14% of their mean size", "signs": "agree"}, "of_which_zero_point_kJ_mol": 11.2, "entropy_at_298_K_J_mol_K": -174.0, "parting": ["Ga–C 2.16 Å, order 0.54", "Si–H 1.69 Å, order 0.45"], "forming": ["Ga–H 1.68 Å, order 0.44", "Si–C 2.26 Å, order 0.57"], "other_bonds_between_the_two": ["Ga–Si 2.63 Å, order 0.28"], "charge_on_the_first_reactants_atoms_e": 0.07, "structure_Å": "Ga 0.00 0.00 0.00; C 1.17 0.41 -1.52; H 1.40 1.49 -1.55; H 0.69 0.14 -2.48; H 2.12 -0.13 -1.46; C -1.86 1.00 -0.44; H -2.11 1.21 -1.49; H -2.76 1.08 0.18; H -1.23 1.84 -0.10; C 0.33 0.22 1.92; H 0.64 1.25 2.14; H -0.57 0.02 2.52; H 1.13 -0.46 2.27; Si -2.27 -1.22 -0.49; H -3.48 -0.66 -1.19; H -2.13 -2.48 -1.30; H -0.63 -1.53 -0.24; Si -2.91 -1.77 1.68; H -1.85 -2.56 2.37; H -4.16 -2.57 1.64; H -3.17 -0.54 2.47"}]}], "rates": {"°C": [100, 200, 300, 400], "log10_rate_constant_cm3_per_molecule_and_s": {"ωB97M-V": [-30.9, -27.4, -25.2, -23.5], "PW6B95-D3(BJ)": [-29.9, -26.6, -24.5, -23.0], "PBE0-D3(BJ)": [-29.0, -25.9, -23.9, -22.5], "r²SCAN-D4": [-28.9, -25.9, -23.9, -22.4], "CCSD(T)": [-30.8, -27.4, -25.1, -23.5], "range": [2.0, 1.5, 1.3, 1.1]}, "ωB97M-V_log10_chance_per_collision": [-21.4, -18.0, -15.8, -14.2], "ωB97M-V_limited_at_300_°C_by": "a saddle", "ωB97M-V_tunnelling_factor_at_the_highest_saddle": [1.1, 1.1, 1.0, 1.0]}, "run_times": ["search over shapes, conformers and spins, with the learned potential OrbMol-v2, 4 runs (8 to 13 atoms): 12 to 19 s each on 4 vCPUs (Intel Xeon).", "ωB97X-D3(BJ) relaxations and vibrations, and single points in four functionals, in PySCF, 4 runs (8 to 13 atoms): 60 to 341 s each on 4 vCPUs (AMD EPYC, Intel Xeon).", "search for a reaction's path, with the learned potential OrbMol-v2, 2 runs (21 atoms): 558 to 764 s each on 16 vCPUs (AMD EPYC).", "ωB97X-D3(BJ) saddle search and vibrations, and single points in four functionals, in PySCF (21 atoms): 846 s on 8 vCPUs (AMD EPYC).", "CCSD(T) in a triple-zeta basis, and MP2 in that and a quadruple-zeta one, in PySCF (21 atoms): 1,765 s on 32 vCPUs (AMD EPYC).", "CCSD(T) in a triple-zeta basis, and MP2 in that and a quadruple-zeta one, in PySCF, 3 runs (10 to 13 atoms): 109 to 567 s each on 8 vCPUs (AMD EPYC, Intel Xeon).", "CCSD(T) in a triple-zeta basis, and MP2 in that and a quadruple-zeta one, in PySCF (8 atoms): 59 s on 4 vCPUs (AMD EPYC)."]}